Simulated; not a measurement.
{"title": "He dissolved in Ti₂N, between its sites and at its vacancies", "series": ["He in conducting nitrides, at vacancies", "He in conducting nitrides, between the sites", "Light impurities in Ti₂N, at N vacancies", "Light impurities in Ti₂N, at Ti vacancies", "Light impurities in Ti₂N, between the sites"], "method": "Plane-wave PAW DFT in VASP 6.6.1, in a neutral periodic cell of the ideal crystal, of fixed size, with no spin–orbit coupling. The supercells have no spin, though PBEsol tested the guest's main structures for a moment. The learned potentials PET-MAD-S 1.6 and PET-OMAD-S 1.0 proposed structures and shaped the optimiser's steps, and give none of the values. r²SCAN relaxed them with quicker settings: a coarse 2×2×2 k-mesh, a smearing of 0.2 eV, a cutoff of 400 eV, and softer PAW datasets, some with fewer semicore shells. Those also gave the guest's force constants, by central differences with the host held still. Its final energies are single points at 500 eV, with the recommended or harder datasets, on a 5×5×5 mesh in the coarse mesh's density (Harris's energy), extrapolated from a smearing of 0.1 eV to none. For those each structure was given any symmetry that it had within 0.1 Å, and stretched to those datasets' lattice, which was relaxed at 800 eV. r²SCAN+rVV10, PBEsol and RPBE gave single points at those structures on the coarse mesh, stretched to each one's own lattice (for r²SCAN+rVV10 only to first order, by the pressure), and take r²SCAN's correction for the mesh and its force constants. Each relaxed its own gases and elements.", "search": "Each potential relaxed the guest from starts all over the crystal and within 2.8 Å of each vacancy, and shook the lowest forms. Forms with a neighbour of another element in the vacancy, and the guest at that neighbour's site, were also sought. r²SCAN screened the unlike low ones by single points, and relaxed the likeliest. A lower form can be missed, and the guest meets no other defect or guest. Twenty random cases were searched again, harder and from another seed but with the same potentials. They gave no lower interstitial, and one trap that was 0.04 eV lower. ", "definitions": "A solution energy is that of putting one guest atom in the crystal, in the lowest form found, and is positive where that costs energy. It's static unless it has the zero-point energies, of the guest and the gas alone. At a vacancy the guest may take the empty site or lie beside it, and the removed atom joins its own pure element (N₂ gas; hexagonal close-packed Ti), so those energies are lower in a crystal that is poor in that element, and the sites are not for one equilibrium. A binding energy is that gained when an interstitial guest meets a vacancy that is already there. A solubility is the guests per host atom in equilibrium with 1 bar of each named gas, for an ideal gas and guests that don't meet. Above about −2 it only says how far the guest's activity must fall for the solution to be dilute, and any compound that the guest forms with the host would cap it. Values at a temperature count the guest's own harmonic vibrations and its equivalent places, but not the host's vibrations, expansion, melting or changes of phase, which can be worth a decade or two. A relaxation volume is the defect's swelling of the crystal at a fixed shape: the rise in the cell's pressure times its volume, over the bulk modulus for an even scaling of the perfect crystal. A free crystal's can differ much where the crystal is anisotropic or its atoms shift under pressure, and a small one even in sign. The strain energy is roughly what the even swelling would release, and hasn't been taken off.", "known_errors": "We found no sound measurement for this sort of guest and host, so these values are unchecked. In tests, a still finer mesh moved solution and binding energies by up to 0.07 eV (6%) in eight cases, harder datasets at 600 eV by up to 0.04 eV (1%) in six, and a self-consistent density moved five solution energies by up to 0.03 eV (1%). Seventeen metals' vacancies were within 3% of a second program's. The fine mesh's own correction can be 0.6 eV (20 to 60%), so the other methods, which borrow it, aren't wholly independent. The cell's size wasn't tested. Relaxation volumes come from the coarse mesh, and were up to 12% off for five interstitials, and probably about 20% for copper's vacancy, though one doubtful test gave 50%.", "host": {"name": "Ti₂N", "structure": "anti-rutile", "space_group": "P4_2/mnm (136)", "r²SCAN lattice constants, Å": [4.943, 4.943, 3.028], "r²SCAN bulk modulus, under a uniform stretch with no relaxation, GPa": 217, "supercell": "96 sites, about 12 Å or more from their images", "formation energy, eV per atom": {"r²SCAN": -1.45, "r²SCAN+rVV10": -1.51, "PBEsol": -1.47, "RPBE": -1.18}, "r²SCAN mean Bader charges, e": {"Ti": 1.01, "N": -2.02}}, "forms": {"as an interstitial": {"solution energy, eV": {"from He gas": {"static": {"r²SCAN": 3.13, "r²SCAN+rVV10": 3.1, "PBEsol": 2.9, "RPBE": 3.25}, "with zero-point energies": {"r²SCAN": 3.2, "r²SCAN+rVV10": 3.18, "PBEsol": 2.96, "RPBE": 3.31}}}, "agreement": "r²SCAN, r²SCAN+rVV10, PBEsol and RPBE put the static solution energy from He gas from 2.90 to 3.25 eV, a spread of 11% of r²SCAN's value.", "log₁₀ of the solubility in this form": {"under He": {"100 °C": {"r²SCAN": -48.5, "r²SCAN+rVV10": -48.1, "PBEsol": -45.4, "RPBE": -50.1}, "400 °C": {"r²SCAN": -29.4, "r²SCAN+rVV10": -29.2, "PBEsol": -27.7, "RPBE": -30.3}, "800 °C": {"r²SCAN": -20.5, "r²SCAN+rVV10": -20.4, "PBEsol": -19.5, "RPBE": -21.1}}}, "r²SCAN's lowest form": {"note": "This is the lowest form only without vibrations. With zero-point energies one whose nearest atoms are 4 Ti and 4 N lies 0.01 eV under it, and the values with vibrations count that one.", "form": "The guest lies 1.6 Å from the nearest site, which is one of Ti.", "guest's nearest atoms' distances, Å": {"Ti": [1.82, 2.04, 2.04, 2.3], "N": [2.21]}, "guest's Bader charge, e": -0.17, "guest's Bader volume, Å³": 4.5, "quanta of the guest's vibrations, meV": [38, 45, 96], "relaxation volume, Å³": 3.5, "strain energy of the fixed cell, eV": 0.01, "atoms around the guest (x y z from it, Å)": "Ti 1.04 -1.49 0.00; Ti 0.48 1.20 -1.58; Ti 0.48 1.20 1.58; N -0.58 2.14 0.00; Ti -2.17 0.77 0.00; N 1.91 -0.32 1.50; N 1.91 -0.32 -1.50; N -0.58 -2.80 0.00; Ti -1.61 -1.83 1.52; Ti -1.61 -1.83 -1.52; Ti 2.95 0.67 0.00; Ti 0.90 -1.32 -3.03; Ti 0.90 -1.32 3.03; N -3.06 -0.33 -1.52; N -3.06 -0.33 1.52"}, "other low forms": [{"static energy over that form, eV": {"r²SCAN": 0.02, "r²SCAN+rVV10": 0.01, "PBEsol": -0.04, "RPBE": -0.03}, "in r²SCAN": {"form": "The guest lies 1.93 Å from the nearest site, which is one of Ti.", "guest's nearest atoms' distances, Å": {"Ti": [2.06, 2.06, 2.06, 2.06], "N": [2.56, 2.56, 2.56, 2.56]}, "guest's Bader charge, e": -0.18, "guest's Bader volume, Å³": 4.8, "quanta of the guest's vibrations, meV": [40, 40, 41], "relaxation volume, Å³": 2.8, "strain energy of the fixed cell, eV": 0.0, "atoms around the guest (x y z from it, Å)": "Ti -1.09 1.56 0.80; Ti -1.56 -1.09 -0.80; Ti 1.09 -1.56 0.80; Ti 1.56 1.09 -0.80; N -2.45 -0.01 0.76; N -0.01 2.45 -0.76; N 2.45 0.01 0.76; N 0.01 -2.45 -0.76; Ti 1.03 -1.49 -2.30; Ti -1.03 1.49 -2.30; Ti 1.49 1.03 2.30; Ti -1.49 -1.03 2.30; N 2.49 0.00 -2.28; N -2.49 0.00 -2.28; N 0.00 -2.49 2.28; N 0.00 2.49 2.28"}}]}, "at the N vacancy": {"lone vacancy's formation energy, eV": {"r²SCAN": 4.51, "r²SCAN+rVV10": 4.68, "PBEsol": 4.7, "RPBE": 3.74}, "solution energy, with the making of the vacancy, eV": {"from He gas": {"static": {"r²SCAN": 7.24, "r²SCAN+rVV10": 7.38, "PBEsol": 7.22, "RPBE": 6.64}, "with zero-point energies": {"r²SCAN": 7.32, "r²SCAN+rVV10": 7.47, "PBEsol": 7.3, "RPBE": 6.72}}}, "binding energy, eV": {"static": {"r²SCAN": 0.4, "r²SCAN+rVV10": 0.4, "PBEsol": 0.39, "RPBE": 0.35}, "with zero-point energies": {"r²SCAN": 0.39, "r²SCAN+rVV10": 0.39, "PBEsol": 0.37, "RPBE": 0.33}}, "agreement": "r²SCAN, r²SCAN+rVV10, PBEsol and RPBE put the static binding energy from 0.35 to 0.40 eV, a spread of 13% of r²SCAN's value.", "log₁₀ of the vacancies per host atom that would trap half of the guests": {"100 °C": {"r²SCAN": -5.6, "r²SCAN+rVV10": -5.6, "PBEsol": -5.5, "RPBE": -4.9}, "400 °C": {"r²SCAN": -3.1, "r²SCAN+rVV10": -3.1, "PBEsol": -3.1, "RPBE": -2.8}, "800 °C": {"r²SCAN": -2.0, "r²SCAN+rVV10": -2.0, "PBEsol": -2.0, "RPBE": -1.8}}, "in r²SCAN": {"form": "The guest lies 1.74 Å from the nearest site, which is one of Ti. Site with no atom of its own within 0.7 Å: N (1.8 Å from the guest).", "guest's nearest atoms' distances, Å": {"Ti": [1.91, 1.91, 2.08, 2.1]}, "guest's Bader charge, e": -0.2, "guest's Bader volume, Å³": 4.6, "quanta of the guest's vibrations, meV": [46, 52, 70], "relaxation volume, Å³": 3.4, "strain energy of the fixed cell, eV": 0.01, "atoms around the guest (x y z from it, Å)": "Ti 0.76 0.52 -1.67; Ti 0.76 0.52 1.67; Ti 0.30 -2.06 0.00; Ti -1.85 0.99 0.00; N -0.76 1.93 1.49; N -0.76 1.93 -1.49; Ti 0.24 2.97 0.00; Ti -2.25 -1.58 1.51; Ti -2.25 -1.58 -1.51; N -3.24 -0.55 0.00; Ti 3.17 0.87 0.00; N -0.75 -3.02 -1.51; N -0.75 -3.02 1.51"}}, "at the Ti vacancy": {"lone vacancy's formation energy, eV": {"r²SCAN": 3.83, "r²SCAN+rVV10": 3.98, "PBEsol": 4.06, "RPBE": 3.44}, "solution energy, with the making of the vacancy, eV": {"from He gas": {"static": {"r²SCAN": 5.05, "r²SCAN+rVV10": 5.17, "PBEsol": 5.23, "RPBE": 4.79}, "with zero-point energies": {"r²SCAN": 5.13, "r²SCAN+rVV10": 5.26, "PBEsol": 5.32, "RPBE": 4.87}}}, "binding energy, eV": {"static": {"r²SCAN": 1.91, "r²SCAN+rVV10": 1.92, "PBEsol": 1.73, "RPBE": 1.91}, "with zero-point energies": {"r²SCAN": 1.9, "r²SCAN+rVV10": 1.9, "PBEsol": 1.7, "RPBE": 1.88}}, "agreement": "r²SCAN, r²SCAN+rVV10, PBEsol and RPBE put the static binding energy from 1.73 to 1.92 eV, a spread of 10% of r²SCAN's value.", "log₁₀ of the vacancies per host atom that would trap half of the guests": {"100 °C": {"r²SCAN": -25.4, "r²SCAN+rVV10": -25.5, "PBEsol": -23.0, "RPBE": -25.3}, "400 °C": {"r²SCAN": -13.9, "r²SCAN+rVV10": -13.9, "PBEsol": -12.6, "RPBE": -13.9}, "800 °C": {"r²SCAN": -8.6, "r²SCAN+rVV10": -8.6, "PBEsol": -7.7, "RPBE": -8.6}}, "in r²SCAN": {"form": "The guest is on a site of Ti, 0.03 Å from its centre.", "guest's nearest atoms' distances, Å": {"N": [2.14, 2.19, 2.19]}, "guest's Bader charge, e": -0.09, "guest's Bader volume, Å³": 5.9, "quanta of the guest's vibrations, meV": [29, 62, 86], "relaxation volume, Å³": 0.6, "strain energy of the fixed cell, eV": 0.0, "atoms around the guest (x y z from it, Å)": "N -1.51 -1.51 0.00; N 1.07 1.07 -1.58; N 1.07 1.07 1.58; Ti 1.99 1.99 0.00; Ti -0.46 -2.47 -1.47; Ti -2.47 -0.46 -1.47; Ti -0.46 -2.47 1.47; Ti -2.47 -0.46 1.47; Ti -0.42 2.48 1.53; Ti -0.42 2.48 -1.53; Ti 2.48 -0.42 1.53; Ti 2.48 -0.42 -1.53; Ti 0.05 0.05 -3.06; Ti 0.05 0.05 3.06"}}}, "run_times": ["a perfect crystal, relaxed in r²SCAN in VASP, 3 runs (2 to 6 atoms): 251 to 733 s each on 32 vCPUs (AMD EPYC).", "a perfect crystal, relaxed in PBEsol in VASP, 2 runs (2 to 6 atoms): 151 to 274 s each on 32 vCPUs (AMD EPYC).", "a perfect crystal, relaxed in RPBE in VASP, 2 runs (2 to 6 atoms): 138 to 356 s each on 32 vCPUs (AMD EPYC).", "a perfect crystal, relaxed in r²SCAN+rVV10 in VASP, 2 runs (2 to 6 atoms): 262 to 599 s each on 32 vCPUs (AMD EPYC).", "a reference gas, relaxed in r²SCAN in VASP, with its vibrations, 2 runs (1 to 2 atoms): 48 to 351 s each on 16 vCPUs (AMD EPYC).", "a reference gas, relaxed in PBEsol in VASP, with its vibrations, 2 runs (1 to 2 atoms): 33 to 131 s each on 16 vCPUs (AMD EPYC).", "a reference gas, relaxed in RPBE in VASP, with its vibrations, 2 runs (1 to 2 atoms): 43 to 185 s each on 16 vCPUs (AMD EPYC).", "a reference gas, relaxed in r²SCAN+rVV10 in VASP, with its vibrations, 2 runs (1 to 2 atoms): 65 to 1,448 s each on 16 vCPUs (AMD EPYC).", "single points in r²SCAN and r²SCAN+rVV10 in VASP, with Bader charges by critic2, and r²SCAN's levels on the fine mesh, 9 runs (95 to 97 atoms): 2,961 to 6,655 s each on 32 vCPUs (AMD EPYC).", "a PBEsol single point in VASP, on the coarse mesh, 9 runs (95 to 97 atoms): 456 to 815 s each on 16 vCPUs (AMD EPYC).", "a RPBE single point in VASP, on the coarse mesh, 9 runs (95 to 97 atoms): 815 to 1,500 s each on 16 vCPUs (AMD EPYC, Intel Xeon).", "a search for forms and paths with the learned potential PET-MAD-S 1.6, which only proposes structures (97 atoms): 1,256 s on 8 vCPUs (AMD EPYC).", "a search for forms and paths with the learned potential PET-OMAD-S 1.0, which only proposes structures (97 atoms): 836 s on 8 vCPUs (AMD EPYC).", "the choice of the next runs, with any further paths from the learned potential PET-MAD-S 1.6, 5 runs: 2 to 3 s each on 4 vCPUs (AMD EPYC, Intel Xeon).", "a r²SCAN single point in VASP, to screen a proposed structure, 21 runs (95 to 97 atoms): 452 to 1,171 s each on 16 vCPUs (AMD EPYC, Intel Xeon).", "a r²SCAN relaxation in VASP, with the guest's force constants, 7 runs (96 to 97 atoms): 1,469 to 2,874 s each on 32 vCPUs (AMD EPYC, Intel Xeon).", "a r²SCAN search for a saddle in VASP, with the guest's force constants and a descent to its ends, 4 runs (97 atoms): 1,581 to 3,954 s each on 32 vCPUs (AMD EPYC, Intel Xeon).", "PBEsol single points in VASP, with and without spin, 4 runs (96 to 97 atoms): 1,330 to 1,925 s each on 16 vCPUs (AMD EPYC, Intel Xeon).", "a search for single sites' forms with the learned potential PET-MAD-S 1.6, which only proposes structures, 2 runs (95 atoms): 283 to 437 s each on 4 vCPUs (AMD EPYC, Intel Xeon).", "a search for single sites' forms with the learned potential PET-OMat-S 1.0, which only proposes structures, 2 runs (95 atoms): 299 to 453 s each on 4 vCPUs (AMD EPYC).", "a r²SCAN relaxation in VASP, 2 runs (95 atoms): 684 to 1,169 s each on 32 vCPUs (AMD EPYC, Intel Xeon).", "a search for the guest's forms at a vacancy with the learned potential PET-MAD-S 1.6, which only proposes structures, 4 runs (96 atoms): 215 to 326 s each on 8 vCPUs (AMD EPYC).", "a search for the guest's forms at a vacancy with the learned potential PET-OMAD-S 1.0, which only proposes structures, 2 runs (96 atoms): 127 to 280 s each on 8 vCPUs (AMD EPYC, Intel Xeon)."]}